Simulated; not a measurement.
{"formula": "CaYSi4", "space_group": "I-4m2", "property": "Bader charges", "method": {"name": "r²SCAN, with Bader's analysis of the density", "program": "our DFT code", "known_error": "In our tests on over 100 crystals, our DFT code's and VASP's mean charges of an element differed by 0.01 e in the median, and by about 0.3 e at most, in perchlorates, where our DFT code's match a calculation with all the electrons."}, "notes": ["A Bader charge is not an oxidation state: in a salt it's usually smaller, and in an alloy it also counts how the atoms share the space.", "Our own script averages the atoms' charges, and gives any maximum of the density on a bond between two like atoms of a non-metal or metalloid to those atoms.", "Electrons between the atoms, as in an electride, count as an atom's unless the density has a maximum there."], "values": {"mean_charges_e": {"Ca": 1.36, "Y": 1.64, "Si": -0.75}, "mean_basin_volumes_Å3": {"Ca": 13.6, "Y": 16.4, "Si": 22.5}}, "structure": {"cell": {"a": 4.257, "c": 13.237}, "sites": [["Ca", "2a", 0, 0, 0], ["Y", "2c", 0, 0.5, 0.25], ["Si", "4e", 0, 0, 0.4126], ["Si", "4f", 0, 0.5, 0.6646]], "relaxed_in": "r²SCAN", "starting_structure": "a guess, made by putting other elements into another crystal's structure, and relaxing or resizing it with learned potentials"}, "ground_state": {"method": "r²SCAN", "program": "our DFT code", "energy_above_hull_meV_per_atom": 43, "magnetic_order": "none"}, "run_times": {"this_property": ["Our DFT code, r²SCAN single point with Bader charges (6 atoms, 800 k-points): 16 s on 4 vCPUs (AMD EPYC)."]}}